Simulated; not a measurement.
{"formula": "Y6Mg5Ga", "space_group": "Cmmm", "property": "plasma frequency and Fermi velocity", "method": {"name": "r²SCAN", "program": "The DFT code and BoltzTraP2 26.3.1", "known_error": "In our tests on 28 metals, its plasma frequencies missed the measured ones by 13% in the median and were mostly too high, most of all in the magnets Fe and FeSn, at 1.7 and 2.6 times the measured."}, "notes": ["BoltzTraP2 interpolated the bands from 1881 irreducible k-points. The sums over the Fermi surface are at 300 K, without spin–orbit coupling. The plasma frequency is Drude's, unscreened. All electrons are taken to have one mean free path λ, which isn't calculated. Correlations that make electrons heavier are left out."], "values": {"plasma_frequency_eV": 2.8, "rms_fermi_velocity_1e5_m_per_s": 2.79, "resistivity_times_mean_free_path_1e-16_ohm_m2": 18.9, "lowest_plasma_frequency_eV": 2.6, "highest_plasma_frequency_eV": 3.09, "resistivity_times_mean_free_path_along_best_axis_1e-16_ohm_m2": 15.7, "resistivity_times_mean_free_path_along_worst_axis_1e-16_ohm_m2": 21.1}, "structure": {"cell": {"a": 5.321, "b": 16.011, "c": 7.516}, "sites": [["Y", "4k", 0, 0, 0.2617], ["Y", "8n", 0, 0.3395, 0.2567], ["Mg", "2b", 0.5, 0, 0], ["Mg", "4i", 0, 0.169, 0], ["Mg", "4j", 0, 0.1742, 0.5], ["Ga", "2c", 0.5, 0, 0.5]], "relaxed_in": "r²SCAN", "starting_structure": "a guess, made by putting other elements into a known structure and scaling its cell"}, "ground_state": {"method": "r²SCAN", "program": "dft", "energy_above_hull_meV_per_atom": 19, "magnetic_order": "none"}, "notes_on_the_results": {"notes": ["The plasma frequency is 3.09 eV along a, 2.68 along c and 2.60 along b, with a root mean square of 2.80. On their own k-mesh, these sums have 1.02 states per eV and atom at the Fermi level.", "The resistivity times λ is 15.7 × 10⁻¹⁶ Ω m² along a, 21.0 along b and 21.1 along c, with a harmonic mean of 18.9."]}, "run_times": {"this_property": ["r²SCAN single point with band energies, 9 runs (12 atoms, 144 k-points): from 9 s (bands at 50 k-points) to 64 s (bands at 1,881 k-points) on 16 vCPUs (AMD EPYC), summing to 3.6 min.", "BoltzTraP2, band interpolation and Boltzmann transport, 5 runs (12 atoms, 8 bands): from 2 s (50 irreducible k-points) to 19 s (1,881 irreducible k-points) on 4 vCPUs (AMD EPYC), summing to 32 s.", "Together these used 60 vCPU-minutes."]}}